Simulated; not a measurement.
{"material": "P4₂/mnm MgF₂(110) on Pn-3m SiC₂N₄(110)", "family": "junctions of semiconductors and insulators", "design": {"substrate": "SiC2N4", "film": "MgF2", "fit": 1}, "method": "One abrupt interface between two stoichiometric slabs in vacuum, at 0 K, with the film strained to the substrate. Indices are on the axes of each space group's standard setting. Each crystal was relaxed beforehand in r²SCAN+rVV10 in VASP. The learned potential PET-MAD ranked its faces and endings, and with D3 chose the arrangement, and but for magnetic metals and some other magnets set the film's thinning and inner displacements and each slab's far face, which DFT holds as they are. r²SCAN+rVV10 in our DFT code (PAW, 480 eV, dipole correction) relaxed up to 6 Å on each side of the interface, and the same atoms of each slab alone, for up to three pairs of endings. The values are those of the pair with the highest work of separation less the cost of its two cuts, which is the potential's less what the bare slabs gain in DFT. Band edges are those of the unstrained bulk crystals in HSE06, plus any spin–orbit shift from r²SCAN in VASP, lined up by the atoms' potentials in each slab's middle, and followed to the interface along any field there.", "check_against_measurements": {"summary": "The valence offsets were compared with published measurements on 103 pairs, whatever face was measured, and the conduction offsets on 40, many of them derived from measured gaps. They were 0.91 and 0.93 eV off (root mean square). Half of the valence offsets were within 0.38 eV, but 19 missed by over 1 eV, and the worst by 3.9 eV. Sorted afterwards, those with a face that is said to be made neutral by a partly filled plane, or with a warning of a field, did no better than predicting no change, and those with a gap of over 6 eV were about 1.2 eV off. The work and the dipole are unchecked. About a fifth of the library was added after this comparison: most of its magnets, ordered alloys and semimetals, every crystal of over 24 atoms, and those with Pr, Nd or a noble gas.", "properties": {"valence offset": {"bar": "missed, with a mean error in a change of 0.92 eV, against a bar of 0.35 and 1.76 for predicting no change", "least_change_taken_as_resolved": "0.95 eV"}, "conduction offset": {"bar": "missed, with a mean error in a change of 0.70 eV, against a bar of 0.35 and 1.42 for predicting no change", "least_change_taken_as_resolved": "0.95 eV"}}}, "warnings": ["Nothing tests how far the two crystals would react in time, or whether this interface could be grown. Other faces, endings or oxygen contents can give very different values."], "caution": "Some of these results are doubtful; see the notes after them.", "substrate": {"formula": "SiC2N4", "space_group": "Pn-3m", "lattice_lengths_A": [6.639, 6.639, 6.639], "face": "(110)", "cells_in_the_ending": 1, "outer_planes_before_relaxing": "N, C at 1.0 Å, N at 2.0 Å (the cut goes through a plane of N₂, and leaves it partly filled, with N)", "on_the_relaxed_bare_face": "each element's outermost atom lies at a depth of 0.0 Å for N, 0.0 Å for C and 0.7 Å for Si", "hse06_gap_eV": 5.56, "r2scan_rvv10_gap_without_spin_orbit_coupling_eV": 4.79, "spin_orbit_coupling_included": false, "bare_ionisation_energy_eV": 7.18, "bare_electron_affinity_eV": 1.62}, "film": {"formula": "MgF2", "space_group": "P4_2/mnm", "lattice_lengths_A": [4.586, 4.586, 3.027], "face": "(110)", "cells_in_the_ending": 1, "outer_planes_before_relaxing": "F, Mg₂F₂ at 1.3 Å, F at 2.6 Å", "on_the_relaxed_bare_face": "each element's outermost atom lies at a depth of 0.0 Å for F and 1.1 Å for Mg", "note": "The lattice lengths are the unstrained crystal's, and the bare levels the strained film's.", "hse06_gap_eV": 9.63, "r2scan_rvv10_gap_without_spin_orbit_coupling_eV": 8.14, "spin_orbit_coupling_included": false, "bare_ionisation_energy_eV": 11.12, "bare_electron_affinity_eV": 1.49}, "fit": "3 cells of MgF₂(110) on 1 of SiC₂N₄(110), with [1-10] along [001], in 62.3 Å² and 164 atoms; the film is strained by +3.4% and +2.4% in the plane and −1.0% along its normal", "values": {"valence_offset_eV": -1.56, "conduction_offset_eV": 2.51, "work_of_separation_J_per_m2": 0.14, "shortest_distance_across_A": 2.19, "interface_dipole_eV": 2.38, "alignment": "straddling (type I), with the lower conduction edge in SiC₂N₄ and the higher valence edge in SiC₂N₄"}, "standard_errors": {}, "definitions": {"valence_offset_eV": "The film's valence edge less the substrate's.", "conduction_offset_eV": "The film's conduction edge less the substrate's.", "work_of_separation_J_per_m2": "The energy to part the interface into two relaxed slabs, with the film still strained.", "shortest_distance_across_A": "The shortest distance between an atom of the substrate and one of the film.", "interface_dipole_eV": "How far joining raises the film's levels against the substrate's, from where a common vacuum level puts them."}, "search": ["the learned potential PET-MAD, with D3's dispersion, relaxed 32 placings, and has a work of separation of 0.02 J/m² for this one", "SiC₂N₄ ends, before relaxing and in one cell of its face, in N, C at 1.0 Å, N at 2.0 Å (the cut goes through a plane of N₂, and leaves it partly filled, with N)", "MgF₂ ends, before relaxing and in one cell of its face, in F, Mg₂F₂ at 1.3 Å, F at 2.6 Å"], "other_endings": [], "bonding": "shortest distance across 2.19 Å (Mg–N, the film's atom first); contacts within 1.17 times their covalent radii and 0.7 Å of both atoms' shortest: Mg–N 3.2 per nm² at 2.19–2.36 Å", "structure": {"cell_A": [[6.639, 0.0, 0.0], [0.0, 9.39, 0.0], [0.0, 0.0, 51.2]], "symbols": "N C N Si Si C C N N N N N N C C N N Si Si C C N N N N N N C C N N Si Si C C N N N N N N C C N N Si Si C C N N N N N C N F Mg Mg F F F F Mg Mg F F F F Mg Mg F F F F Mg Mg F F F F Mg Mg F F F F Mg Mg F F F F Mg Mg F F F F Mg Mg F F F F Mg Mg F F F F Mg Mg F F F F Mg Mg F F F F Mg Mg F F F F Mg Mg F F F F Mg Mg F F F F Mg Mg F F F F Mg Mg F F F F Mg Mg F F F F Mg Mg F F F", "substrate_atoms": 56, "positions_from_the_learned_potential_A": [[1.83, 4.97, 6.64], [1.46, 5.06, 7.76], [1.13, 5.14, 8.99], [6.59, 5.15, 10.09], [3.69, 0.44, 10.62], [4.73, 7.36, 10.22], [5.07, 2.67, 9.98], [3.88, 8.24, 10.46], [5.46, 6.46, 10.01], [4.66, 1.5, 9.87], [5.55, 3.74, 10.05], [2.43, 1.0, 11.52], [0.52, 5.23, 11.68], [1.7, 0.45, 12.34], [1.46, 4.98, 12.41], [0.97, 0.0, 13.15], [2.35, 4.69, 13.15], [0.0, 0.0, 14.52], [3.32, 4.69, 14.52], [4.98, 2.35, 14.52], [4.98, 7.04, 14.52], [4.29, 3.33, 14.52], [5.67, 1.37, 14.52], [4.29, 6.06, 14.52], [5.67, 8.02, 14.52], [2.35, 4.69, 15.88], [0.97, 0.0, 15.88], [1.66, 4.69, 16.86], [1.66, 0.0, 16.86], [0.97, 4.69, 17.85], [2.35, 0.0, 17.85], [0.0, 4.69, 19.21], [3.32, 0.0, 19.21], [4.98, 7.04, 19.21], [4.98, 2.35, 19.21], [4.29, 8.02, 19.21], [5.67, 6.06, 19.21], [4.29, 1.37, 19.21], [5.67, 3.33, 19.21], [2.28, 9.35, 20.56], [1.0, 4.67, 20.62], [1.31, 0.61, 20.92], [1.79, 5.1, 21.38], [0.33, 1.22, 21.3], [2.61, 5.47, 22.21], [6.44, 1.44, 22.92], [3.9, 6.23, 22.85], [5.57, 4.18, 23.1], [4.48, 8.85, 23.08], [5.27, 5.38, 23.13], [5.97, 3.08, 23.02], [3.8, 7.83, 22.99], [5.0, 0.53, 23.1], [1.02, 1.09, 23.96], [1.32, 0.03, 24.57], [1.69, 8.49, 25.18], [1.61, 5.11, 44.56], [4.93, 5.11, 43.2], [1.61, 6.68, 43.44], [3.69, 6.68, 43.39], [6.17, 6.68, 43.4], [1.61, 5.11, 42.05], [4.93, 5.11, 41.29], [1.61, 5.11, 40.09], [4.93, 6.68, 40.01], [0.3, 6.68, 40.06], [2.92, 6.68, 40.06], [4.93, 5.11, 38.79], [1.61, 5.11, 38.09], [4.93, 5.11, 36.83], [1.61, 6.68, 36.83], [3.62, 6.68, 36.83], [6.23, 6.67, 36.83], [1.61, 5.11, 35.58], [4.93, 5.11, 34.88], [1.61, 5.11, 33.62], [4.93, 6.68, 33.62], [0.31, 6.68, 33.62], [2.91, 6.67, 33.62], [4.93, 5.11, 32.37], [1.61, 5.11, 31.67], [4.93, 5.1, 30.36], [1.61, 6.68, 30.42], [3.62, 6.66, 30.4], [6.24, 6.66, 30.4], [1.61, 5.08, 29.18], [4.94, 5.05, 28.4], [1.61, 5.1, 27.27], [4.94, 6.66, 27.04], [0.35, 6.61, 27.15], [2.89, 6.59, 27.11], [4.87, 5.11, 25.86], [1.61, 8.24, 44.56], [4.93, 8.24, 43.2], [1.61, 0.42, 43.44], [3.69, 0.42, 43.39], [6.17, 0.42, 43.4], [1.61, 8.24, 42.05], [4.93, 8.24, 41.29], [1.61, 8.24, 40.09], [4.93, 0.42, 40.01], [0.3, 0.42, 40.06], [2.92, 0.42, 40.06], [4.93, 8.24, 38.79], [1.61, 8.24, 38.09], [4.93, 8.24, 36.83], [1.61, 0.42, 36.83], [3.62, 0.42, 36.83], [6.23, 0.41, 36.83], [1.61, 8.24, 35.58], [4.93, 8.24, 34.88], [1.61, 8.24, 33.62], [4.93, 0.42, 33.62], [0.31, 0.42, 33.62], [2.91, 0.41, 33.62], [4.93, 8.24, 32.37], [1.61, 8.24, 31.67], [4.93, 8.24, 30.36], [1.61, 0.41, 30.39], [3.62, 0.42, 30.38], [6.24, 0.42, 30.37], [1.6, 8.21, 29.14], [4.93, 8.22, 28.4], [1.64, 8.23, 27.17], [4.94, 0.42, 27.05], [0.33, 0.48, 27.24], [2.91, 0.49, 27.24], [4.92, 8.23, 25.9], [1.61, 1.98, 44.56], [4.93, 1.98, 43.2], [1.61, 3.55, 43.44], [3.69, 3.55, 43.39], [6.17, 3.55, 43.4], [1.61, 1.98, 42.05], [4.93, 1.98, 41.29], [1.61, 1.98, 40.09], [4.93, 3.55, 40.01], [0.3, 3.55, 40.06], [2.92, 3.55, 40.06], [4.93, 1.98, 38.79], [1.61, 1.98, 38.09], [4.93, 1.98, 36.83], [1.61, 3.55, 36.83], [3.62, 3.55, 36.83], [6.23, 3.54, 36.83], [1.61, 1.98, 35.58], [4.93, 1.98, 34.88], [1.61, 1.98, 33.62], [4.93, 3.55, 33.62], [0.31, 3.55, 33.62], [2.91, 3.54, 33.62], [4.93, 1.98, 32.37], [1.61, 1.98, 31.67], [4.93, 1.99, 30.36], [1.61, 3.55, 30.45], [3.62, 3.55, 30.44], [6.24, 3.54, 30.42], [1.6, 2.03, 29.19], [4.94, 2.04, 28.41], [1.61, 1.97, 27.26], [4.92, 3.53, 27.0], [0.37, 3.53, 27.0], [2.85, 3.56, 27.04], [4.96, 1.96, 25.86]], "relaxed_positions_A": [[1.83, 4.97, 6.64], [1.46, 5.06, 7.76], [1.13, 5.14, 8.99], [6.59, 5.15, 10.09], [3.69, 0.44, 10.62], [4.73, 7.36, 10.22], [5.07, 2.67, 9.98], [3.88, 8.24, 10.46], [5.46, 6.46, 10.01], [4.66, 1.5, 9.87], [5.55, 3.74, 10.05], [2.43, 1.0, 11.52], [0.52, 5.23, 11.68], [1.7, 0.45, 12.34], [1.46, 4.98, 12.41], [0.97, 0.0, 13.15], [2.35, 4.69, 13.15], [0.0, 0.0, 14.52], [3.32, 4.69, 14.52], [4.98, 2.35, 14.52], [4.98, 7.04, 14.52], [4.29, 3.33, 14.52], [5.67, 1.37, 14.52], [4.29, 6.06, 14.52], [5.67, 8.02, 14.52], [2.35, 4.69, 15.88], [0.97, 0.0, 15.88], [1.66, 4.69, 16.86], [1.66, 0.0, 16.86], [0.97, 4.69, 17.85], [2.35, 0.0, 17.85], [0.0, 4.69, 19.21], [3.32, 0.0, 19.21], [4.98, 7.04, 19.21], [4.98, 2.35, 19.21], [4.29, 8.02, 19.21], [5.67, 6.06, 19.21], [4.29, 1.37, 19.21], [5.67, 3.33, 19.21], [2.32, 9.38, 20.56], [1.0, 4.73, 20.59], [1.55, 0.68, 21.21], [1.7, 5.25, 21.42], [0.76, 1.35, 21.82], [2.39, 5.76, 22.29], [6.66, 1.55, 23.37], [3.85, 6.26, 22.85], [5.61, 4.16, 23.11], [4.77, 8.87, 23.09], [5.09, 5.2, 22.72], [6.22, 3.19, 23.42], [4.16, 7.84, 22.82], [5.27, 0.55, 23.21], [1.11, 1.17, 24.59], [1.39, -0.09, 24.61], [1.64, 8.15, 24.71], [1.5, 4.98, 44.26], [4.82, 4.98, 42.9], [1.5, 6.54, 43.14], [3.58, 6.54, 43.1], [6.06, 6.54, 43.1], [1.5, 4.98, 41.75], [4.82, 4.98, 40.99], [1.5, 4.98, 39.79], [4.82, 6.54, 39.72], [0.19, 6.54, 39.76], [2.82, 6.54, 39.76], [4.82, 4.98, 38.49], [1.5, 4.98, 37.79], [4.82, 4.98, 36.54], [1.5, 6.54, 36.54], [3.52, 6.55, 36.54], [6.12, 6.54, 36.54], [1.5, 4.98, 35.28], [4.82, 4.98, 34.58], [1.5, 4.98, 33.33], [4.82, 6.54, 33.33], [0.2, 6.55, 33.33], [2.81, 6.54, 33.33], [4.82, 4.98, 32.07], [1.5, 4.98, 31.37], [4.82, 4.98, 30.09], [1.5, 6.55, 30.15], [3.52, 6.53, 30.12], [6.13, 6.54, 30.1], [1.5, 4.96, 28.9], [4.81, 4.95, 28.1], [1.48, 4.95, 27.01], [4.8, 6.55, 26.81], [0.21, 6.46, 26.82], [2.75, 6.46, 26.86], [4.66, 5.03, 25.53], [1.5, 8.11, 44.26], [4.82, 8.11, 42.9], [1.5, 0.28, 43.14], [3.58, 0.28, 43.1], [6.06, 0.28, 43.1], [1.5, 8.11, 41.75], [4.82, 8.11, 40.99], [1.5, 8.11, 39.79], [4.82, 0.28, 39.72], [0.19, 0.28, 39.76], [2.82, 0.28, 39.76], [4.82, 8.11, 38.49], [1.5, 8.11, 37.79], [4.82, 8.11, 36.54], [1.5, 0.28, 36.54], [3.52, 0.29, 36.54], [6.12, 0.28, 36.54], [1.5, 8.11, 35.28], [4.82, 8.11, 34.58], [1.5, 8.11, 33.33], [4.82, 0.28, 33.33], [0.2, 0.29, 33.33], [2.81, 0.28, 33.33], [4.82, 8.11, 32.07], [1.5, 8.11, 31.37], [4.82, 8.11, 30.1], [1.5, 0.29, 30.08], [3.51, 0.29, 30.1], [6.12, 0.29, 30.1], [1.52, 8.07, 28.85], [4.77, 8.08, 28.15], [1.5, 8.05, 26.9], [4.79, 0.28, 26.84], [0.18, 0.22, 27.02], [2.76, 0.31, 26.91], [4.82, 8.11, 25.65], [1.5, 1.85, 44.26], [4.82, 1.85, 42.9], [1.5, 3.41, 43.14], [3.58, 3.41, 43.1], [6.06, 3.41, 43.1], [1.5, 1.85, 41.75], [4.82, 1.85, 40.99], [1.5, 1.85, 39.79], [4.82, 3.41, 39.72], [0.19, 3.41, 39.76], [2.82, 3.41, 39.76], [4.82, 1.85, 38.49], [1.5, 1.85, 37.79], [4.82, 1.85, 36.54], [1.5, 3.41, 36.54], [3.52, 3.42, 36.54], [6.12, 3.41, 36.54], [1.5, 1.85, 35.28], [4.82, 1.85, 34.58], [1.5, 1.85, 33.33], [4.82, 3.41, 33.33], [0.2, 3.42, 33.33], [2.81, 3.41, 33.33], [4.82, 1.85, 32.07], [1.5, 1.85, 31.37], [4.82, 1.86, 30.09], [1.5, 3.4, 30.15], [3.51, 3.42, 30.12], [6.13, 3.42, 30.12], [1.48, 1.89, 28.82], [4.8, 1.9, 28.13], [1.41, 1.81, 26.84], [4.77, 3.42, 26.75], [0.2, 3.46, 26.72], [2.71, 3.4, 26.71], [4.88, 1.83, 25.62]], "largest_force_eV_per_A": 0.023}, "notes_on_the_results": {"warnings": ["Alone, the slab of SiC₂N₄ has states deep in its gap, as a face that isn't fully reconstructed does. Its bare levels, the dipole and the work may therefore be far from a real surface's, and so may the line-up where the crystals hardly bond.", "The joined cell has rearranged, moving an atom of N in SiC₂N₄ by 2.9 Å, and another search could end elsewhere.", "Alone, the slab of SiC₂N₄ has rearranged, moving an atom of N by 3.6 Å. Its bare levels are that slab's, and the work is measured against it."]}, "run_times": ["structure search with the learned potential PET-MAD and D3 (164 atoms): 668 s on 16 vCPUs (AMD EPYC).", "r²SCAN+rVV10 potentials and edges of a bulk crystal in our DFT code, 2 runs (6 to 14 atoms): 3 to 5 s each on 16 vCPUs (AMD EPYC).", "HSE06 band edges of a bulk crystal in our DFT code, 2 runs (6 to 14 atoms): 5 to 7 s each on 16 vCPUs (AMD EPYC, Intel Xeon).", "r²SCAN+rVV10 relaxation of a slab in our DFT code, 3 runs (56 to 164 atoms): 80 to 703 s each on 16 vCPUs (AMD EPYC).", "r²SCAN+rVV10 single point of a slab in our DFT code, 3 runs (56 to 164 atoms): 18 to 81 s each on 16 vCPUs (AMD EPYC)."]}